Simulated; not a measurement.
{"formula": "Ra2GeTe2Se2", "space_group": "P2_1/m", "property": "Bader charges", "method": {"name": "r²SCAN+rVV10, with Bader's analysis of the density", "program": "our DFT code", "known_error": "In our tests on over 100 crystals, our DFT code's and VASP's mean charges of an element differed by 0.01 e in the median, and by about 0.3 e at most, in perchlorates, where our DFT code's match a calculation with all the electrons."}, "notes": ["A Bader charge is not an oxidation state: in a salt it's usually smaller, and in an alloy it also counts how the atoms share the space.", "Our own script averages the atoms' charges, and gives any maximum of the density on a bond between two like atoms of a non-metal or metalloid to those atoms.", "The values leave out spin–orbit coupling.", "The remaining notes are on the crystal's structure and ground state.", "Nearly all the compounds of Ra from which the hull is built are copies of like elements' compounds, so a missing competing phase is likelier than usual.", "The gap in r²SCAN+rVV10 is typically 20 to 30% too narrow, by our tests.", "With spin–orbit coupling a gap in r²SCAN+rVV10 is usually too narrow, so it needn't be nearer the real one than the gap without."], "structure": {"cell": {"a": 7.489, "b": 7.329, "c": 9.635, "beta": 108.89}, "sites": [["Ra", "2e", 0.213, 0.25, 0.0503], ["Ra", "2e", 0.2416, 0.25, 0.562], ["Ge", "2e", 0.7939, 0.25, 0.2045], ["Te", "2e", 0.6068, 0.25, 0.3874], ["Te", "2e", 0.6276, 0.25, 0.9239], ["Se", "4f", 0.0005, 0.4971, 0.7399]], "relaxed_in": "r²SCAN+rVV10", "starting_structure": "a guess, made by putting other elements into another crystal's structure, with its cell estimated from like compounds, by learned potentials and a fit to DFT's volumes"}, "values": {"mean_charges_e": {"Ra": 1.49, "Ge": 0.72, "Te": -0.86, "Se": -0.99}, "mean_basin_volumes_Å3": {"Ra": 32.2, "Ge": 17.1, "Te": 49.2, "Se": 35.1}}, "ground_state": {"method": "r²SCAN+rVV10", "program": "our DFT code", "energy_above_hull_meV_per_atom": 0, "magnetic_order": "none"}, "run_times": {"this_property": ["Our DFT code, r²SCAN+rVV10 single point with Bader charges (14 atoms, 80 k-points): 15 s on 16 vCPUs (AMD EPYC)."]}}